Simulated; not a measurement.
{"formula": "Fr2Au2Tl", "space_group": "C2/c", "property": "orbital make-up of the electronic states", "method": {"name": "r²SCAN, with Löwdin's projections of the states", "program": "our DFT code", "known_error": "In our tests on 61 crystals, our DFT code and VASP agreed within 0.05 eV on a centre and 1 point on a share nine times in ten, but another choice of orbitals often changes a share by 10 to 60% of itself, and typically moves a centre by 0.1 eV, or by 0.3 for an early metal's d and 0.7 for a metal's p."}, "notes": ["Our DFT code projects the states on free atoms' orbitals, made orthogonal by Löwdin's method, and our own script averages over energy, so counts and shares are approximate.", "A shell's centre is the mean energy of the middle 80% of its filled states, over all its element's atoms, and its marks are the means around their 10% and 90% points. Its count includes its share of the bonds, so a formally empty shell has one too.", "Energies are from the Fermi level, and states are counted down to −12 eV, or −17 for Tl 6s and Tl 6p. A shell may have gaps between its marks, so its centre is a mean and needn't be a level. Weight in a distant band can pull a mark far out, and the centre too.", "Densities of states are of both spins, and are converged to about 5%, except beside narrow peaks and in dips. Those at the Fermi level are averaged over about 0.1 eV, so beside a steep edge they take in its tail.", "The empty d shell of Fr isn't projected on, though those of Ca, Sr and Ba are. So the other atoms' figures take in part of that weight, and can read up to about a fifth higher than they would beside one of those three.", "These states are calculated without spin–orbit coupling, which would split Au 5d and Tl 6p.", "The remaining notes are on the crystal's structure and ground state.", "Nearly all the compounds of Fr from which the hull is built are copies of like elements' compounds, so a missing competing phase is likelier than usual."], "caution": "Some of these results are doubtful; see the notes after them.", "structure": {"cell": {"a": 12.134, "b": 7.23, "c": 8.923, "beta": 104.19}, "sites": [["Fr", "8f", 0.1439, 0.1344, 0.1312], ["Au", "8f", 0.1452, 0.3573, 0.4936], ["Tl", "4e", 0, 0.5923, 0.25]], "relaxed_in": "r²SCAN", "starting_structure": "a guess, made by putting other elements into another crystal's structure, with its cell estimated from like compounds, by learned potentials and a fit to DFT's volumes"}, "values": {"filled_shells": {"Au 5d": {"electrons_per_atom": 9.8, "centre_eV": -4.03, "lower_mark_eV": -4.6, "upper_mark_eV": -3.5}, "Tl 6s": {"electrons_per_atom": 1.8, "centre_eV": -6.36, "lower_mark_eV": -7.8, "upper_mark_eV": -2.4}, "Tl 6p": {"electrons_per_atom": 1.9, "centre_eV": -2.25, "lower_mark_eV": -6.7, "upper_mark_eV": -0.3}}, "states_at_the_fermi_level_per_eV_per_atom": 0.33, "mean_states_per_eV_per_atom_in_ranges_from_the_fermi_level": {"−1.5 to 0 eV": 0.21, "−0.3 to 0 eV": 0.26, "0 to 0.3 eV": 0.56, "0 to 1.5 eV": 0.53}, "shares_at_the_fermi_level_percent": {"Tl 6p": 54, "Au 5d": 4, "Tl 6s": 2, "the rest": 40}, "states_at_the_fermi_level_per_eV_per_atom_of_its_element": {"Au 5d": 0.032, "Tl 6s": 0.026, "Tl 6p": 0.89}}, "ground_state": {"method": "r²SCAN", "program": "our DFT code", "energy_above_hull_meV_per_atom": 40, "magnetic_order": "none"}, "notes_on_the_results": {"notes": ["Within 1.5 eV of the Fermi level the density of states, per eV and atom and averaged over about 0.1 eV, is highest (0.67) at +0.90 eV. Within 1.5 eV of the Fermi level it is lowest (0.074) at −0.75 eV.", "The rest of the states lies in shells that aren't named, such as most elements' outer s, or in no orbital, as between the atoms. At the Fermi level it is so large that the named shells are a poor description. Most metals' empty p shells aren't projected on, so their neighbours' counts and shares take in part of that weight."]}, "run_times": {"this_property": ["Our DFT code, r²SCAN single point with density of states (10 atoms, 144 k-points, 968-point k-mesh for the density of states): 92 s on 16 vCPUs (Intel Xeon)."]}}